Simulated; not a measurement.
{"formula": "Y5SiBi2", "space_group": "Pnma", "property": "Bader charges", "method": {"name": "r²SCAN+rVV10, with Bader's analysis of the density", "program": "our DFT code", "known_error": "In our tests on over 100 crystals, our DFT code's and VASP's mean charges of an element differed by 0.01 e in the median, and by about 0.3 e at most, in perchlorates, where our DFT code's match a calculation with all the electrons."}, "notes": ["Sites are numbered by element in the order of the structure's list, and are given only where an element's atoms differ by 0.05 e or more.", "A Bader charge is not an oxidation state: in a salt it's usually smaller, and in an alloy it also counts how the atoms share the space.", "Our own script averages the atoms' charges, and gives any maximum of the density on a bond between two like atoms of a non-metal or metalloid to those atoms.", "Electrons between the atoms, as in an electride, count as an atom's unless the density has a maximum there.", "The values leave out spin–orbit coupling."], "caution": "The crystal's structure or ground state is in some doubt; see the notes after the results.", "structure": {"cell": {"a": 12.091, "b": 9.131, "c": 8.04}, "sites": [["Y", "4c", 0.0008, 0.25, 0.04], ["Y", "4c", 0.2104, 0.25, 0.3399], ["Y", "4c", 0.296, 0.25, 0.864], ["Y", "8d", 0.0645, 0.0515, 0.6812], ["Si", "4c", 0.4803, 0.25, 0.0838], ["Bi", "8d", 0.1729, 0.5095, 0.0695]], "relaxed_in": "r²SCAN+rVV10", "starting_structure": "a guess, made by putting other elements into another crystal's structure, and relaxing or resizing it with learned potentials"}, "values": {"mean_charges_e": {"Y": 1.3, "Si": -2.56, "Bi": -1.97}, "charges_of_unlike_sites_e": {"Y1": 0.99, "Y2": 1.49, "Y3": 1.41, "Y4": 1.31}, "mean_basin_volumes_Å3": {"Y": 19.8, "Si": 37.2, "Bi": 42.8}}, "ground_state": {"method": "r²SCAN+rVV10", "program": "our DFT code", "energy_above_hull_meV_per_atom": 0, "magnetic_order": "ferromagnetic", "kind_of_order_is_decided_in_this_method": false}, "notes_on_the_results": {"notes": ["The remaining notes are on the crystal's structure and ground state.", "The magnetic order is undecided, since the lowest states are too close to rank with confidence. DFT often gives a metal weak moments that the real one lacks, so this one's may not be real."]}, "run_times": {"this_property": ["Our DFT code, r²SCAN+rVV10 single point with Bader charges (32 atoms, 96 k-points, spin-polarised): 3.4 min on 16 vCPUs (Intel Xeon)."]}}